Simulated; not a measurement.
{"material": "Fm-3m MnO(100) on Pmn2₁ Cu₂MgSiS₄(110)", "family": "junctions of semiconductors and insulators", "design": {"substrate": "Cu2MgSiS4", "film": "MnO", "fit": 1}, "method": "One abrupt interface between two stoichiometric slabs in vacuum, at 0 K, with the film strained to the substrate. Indices are on the axes of each space group's standard setting. Each crystal was relaxed beforehand in r²SCAN+rVV10 in VASP. The learned potential PET-MAD ranked its faces and endings, and with D3 chose the arrangement, and but for magnetic metals and some other magnets set the film's thinning and inner displacements and each slab's far face, which DFT holds as they are. r²SCAN+rVV10 in our DFT code (PAW, 480 eV, dipole correction) relaxed up to 6 Å on each side of the interface, and the same atoms of each slab alone, for up to three pairs of endings. The values are those of the pair with the highest work of separation less the cost of its two cuts, which is the potential's less what the bare slabs gain in DFT. Band edges are those of the unstrained bulk crystals in HSE06, plus any spin–orbit shift from r²SCAN in VASP, lined up by the atoms' potentials in each slab's middle, and followed to the interface along any field there.", "check_against_measurements": {"summary": "The valence offsets were compared with published measurements on 103 pairs, whatever face was measured, and the conduction offsets on 40, many of them derived from measured gaps. They were 0.91 and 0.93 eV off (root mean square). Half of the valence offsets were within 0.38 eV, but 19 missed by over 1 eV, and the worst by 3.9 eV. Sorted afterwards, those with a face that is said to be made neutral by a partly filled plane, or with a warning of a field, did no better than predicting no change, and those with a gap of over 6 eV were about 1.2 eV off. The work and the dipole are unchecked. About a fifth of the library was added after this comparison: most of its magnets, ordered alloys and semimetals, every crystal of over 24 atoms, and those with Pr, Nd or a noble gas.", "properties": {"valence offset": {"bar": "missed, with a mean error in a change of 0.92 eV, against a bar of 0.35 and 1.76 for predicting no change", "least_change_taken_as_resolved": "0.95 eV"}, "conduction offset": {"bar": "missed, with a mean error in a change of 0.70 eV, against a bar of 0.35 and 1.42 for predicting no change", "least_change_taken_as_resolved": "0.95 eV"}}}, "known_limit": "Our DFT code often warns that a k-mesh, which is shifted off Γ, lacks the crystal's symmetry. For 107 bulk crystals with that warning, the HSE06 gaps were within 0.1 eV of VASP's. Its effect on the slabs is untested.", "warnings": ["HSE06 can miss a magnet's gap by over 1 eV. It makes those of iron(III)'s and chromium(III)'s oxides too wide, and those of manganese(II)'s compounds too narrow.", "Nothing tests how far the two crystals would react in time, or whether this interface could be grown. Other faces, endings or oxygen contents can give very different values."], "substrate": {"formula": "Cu2MgSiS4", "space_group": "Pmn2_1", "lattice_lengths_A": [7.507, 6.385, 6.154], "face": "(110)", "cells_in_the_ending": 1, "outer_planes_before_relaxing": "MgS, CuS at 0.4 Å, CuS at 1.2 Å, SiS at 1.7 Å", "on_the_relaxed_bare_face": "each element's outermost atom lies at a depth of 0.0 Å for S, 0.8 Å for Mg, 0.9 Å for Cu and 1.6 Å for Si", "hse06_gap_eV": 3.11, "r2scan_rvv10_gap_without_spin_orbit_coupling_eV": 2.24, "spin_orbit_coupling_included": true, "bare_ionisation_energy_eV": 5.81, "bare_electron_affinity_eV": 2.71}, "film": {"formula": "MnO", "space_group": "Fm-3m", "lattice_lengths_A": [4.399, 4.399, 4.399], "face": "(100)", "cells_in_the_ending": 1, "outer_planes_before_relaxing": "Mn₂O₂, Mn₂O₂ at 2.2 Å", "on_the_relaxed_bare_face": "each element's outermost atom lies at a depth of 0.0 Å for O and 0.0 Å for Mn", "space_group_note": "The group is that without the spins. The cell was relaxed in a magnetic order of lower symmetry.", "note": "The lattice lengths are the unstrained crystal's, and the bare levels the strained film's.", "hse06_gap_eV": 3.01, "r2scan_rvv10_gap_without_spin_orbit_coupling_eV": 1.68, "spin_orbit_coupling_included": false, "bare_ionisation_energy_eV": 5.06, "bare_electron_affinity_eV": 2.05}, "fit": "3 cells of MnO(100) on 1 of Cu₂MgSiS₄(110), with [01-1] along [001], in 60.6 Å² and 172 atoms; the film is strained by +4.6% and −0.1% in the plane and −2.5% along its normal", "values": {"valence_offset_eV": -0.04, "conduction_offset_eV": -0.14, "work_of_separation_J_per_m2": 0.8, "shortest_distance_across_A": 1.97, "interface_dipole_eV": -0.8, "alignment": "between types I and II, as the two valence edges are nearly level"}, "standard_errors": {}, "definitions": {"valence_offset_eV": "The film's valence edge less the substrate's.", "conduction_offset_eV": "The film's conduction edge less the substrate's.", "work_of_separation_J_per_m2": "The energy to part the interface into two relaxed slabs, with the film still strained.", "shortest_distance_across_A": "The shortest distance between an atom of the substrate and one of the film.", "interface_dipole_eV": "How far joining raises the film's levels against the substrate's, from where a common vacuum level puts them."}, "search": ["the learned potential PET-MAD, with D3's dispersion, relaxed 32 placings, and has a work of separation of 0.53 J/m² for this one", "Cu₂MgSiS₄ ends, before relaxing and in one cell of its face, in MgS, CuS at 0.4 Å, CuS at 1.2 Å, SiS at 1.7 Å", "MnO ends, before relaxing and in one cell of its face, in Mn₂O₂, Mn₂O₂ at 2.2 Å", "the potential has no spin, and was given Mg in place of Mn", "in the search, magnetic MnO kept its bulk's structure throughout"], "other_endings": [], "bonding": "shortest distance across 1.97 Å (O–Mg, the film's atom first); contacts within 1.17 times their covalent radii and 0.7 Å of both atoms' shortest: O–Mg 1.6 per nm² at 1.97 Å, Mn–S 3.3 per nm² at 2.47–2.67 Å", "magnetism": ["bulk MnO is antiferromagnetic, with 4.4 µB on Mn, which came lowest from 3 collinear starts in VASP's r²SCAN before it was relaxed, by 50 meV for each magnetic atom; longer and non-collinear orders weren't tried, and the real crystal's may differ", "in our DFT code's spheres, which differ from VASP's, its magnetic atoms nearest the interface have 3.8 to 4.0 µB on Mn, against 4.1 µB on Mn at the bare face; inside the slab they have 4.1 µB on Mn", "MnO's cells are counted as magnetic ones, and its slab's moments needn't cancel", "with spins started as in the bulk, the joined cell has 0.0 µB, and its parts 0.0"], "moments_of_the_structures_atoms_bohr_magnetons": [-0.0, 0.0, 0.0, -0.0, 0.0, 0.0, -0.0, 0.0, 0.0, -0.0, 0.0, 0.0, 0.0, -0.0, -0.0, 0.0, -0.0, 0.0, 0.0, -0.0, -0.0, 0.0, -0.0, -0.0, 0.0, -0.0, -0.0, 0.0, 0.0, -0.0, -0.0, 0.0, -0.0, 0.0, 0.0, -0.0, -0.0, 0.0, 0.0, -0.0, 0.0, -0.0, -0.0, 0.0, 0.0, -0.0, -0.0, 0.0, -0.0, 0.0, 0.0, -0.0, -0.0, 0.0, 0.01, -0.0, 0.01, -0.0, -0.01, 0.0, 0.01, -0.01, -0.01, -0.0, 4.12, 0.04, -4.12, -0.04, 4.11, -0.02, -4.11, 0.02, 4.11, 0.0, -4.11, -0.0, 4.11, -0.0, -4.11, 0.0, 4.11, 0.0, -4.11, 0.0, 4.11, -0.0, -4.11, 0.0, 4.13, 0.0, -4.09, 0.0, 4.06, 0.03, -4.09, -0.01, 3.79, 0.01, -4.03, 0.0, 4.12, 0.04, -4.12, -0.04, 4.11, -0.02, -4.11, 0.02, 4.11, 0.0, -4.11, -0.0, 4.11, -0.0, -4.11, 0.0, 4.11, -0.0, -4.11, -0.0, 4.1, 0.0, -4.11, -0.0, 4.09, 0.0, -4.09, 0.0, 4.09, 0.02, -4.08, 0.0, 3.96, -0.01, -4.02, 0.0, 4.12, 0.04, -4.12, -0.04, 4.11, -0.02, -4.11, 0.02, 4.11, 0.0, -4.11, -0.0, 4.11, -0.0, -4.11, 0.0, 4.11, 0.0, -4.11, -0.0, 4.11, -0.0, -4.11, 0.0, 4.08, 0.0, -4.12, -0.0, 4.05, 0.02, -4.14, -0.02, 4.0, -0.01, -3.8, 0.0], "structure": {"cell_A": [[6.154, 0.0, 0.0], [0.0, 9.855, 0.0], [0.0, 0.0, 51.2]], "symbols": "Mg S Cu S Cu S Si S S Si S Cu S Cu S Mg Mg S Cu S Cu S Si S S Si S Cu S Cu S Mg Mg S Cu S Cu S Si S S Si S Cu S Cu S Mg Mg S Cu S Cu S Si S S Si S Cu S Cu S Mg Mn O Mn O Mn O Mn O Mn O Mn O Mn O Mn O Mn O Mn O Mn O Mn O Mn O Mn O Mn O Mn O Mn O Mn O Mn O Mn O Mn O Mn O Mn O Mn O Mn O Mn O Mn O Mn O Mn O Mn O Mn O Mn O Mn O Mn O Mn O Mn O Mn O Mn O Mn O Mn O Mn O Mn O Mn O Mn O Mn O Mn O Mn O Mn O Mn O Mn O Mn O Mn O Mn O Mn O", "substrate_atoms": 64, "positions_from_the_learned_potential_A": [[5.86, 2.69, 7.41], [3.65, 2.24, 6.65], [2.94, 4.13, 7.59], [0.83, 4.79, 7.17], [5.84, 8.84, 8.45], [3.76, 8.83, 7.77], [3.1, 0.91, 8.23], [0.94, 0.84, 8.3], [4.08, 5.45, 8.97], [0.08, 5.38, 9.06], [0.88, 7.3, 9.48], [3.18, 7.52, 9.52], [3.84, 1.63, 10.15], [6.13, 1.81, 10.16], [0.67, 3.97, 10.59], [3.13, 3.94, 10.65], [0.04, 8.14, 11.61], [3.76, 8.08, 11.64], [3.07, 0.38, 11.95], [0.8, 0.58, 11.98], [6.15, 4.71, 12.66], [3.88, 4.77, 12.85], [3.12, 6.75, 13.18], [0.99, 6.68, 13.26], [4.06, 1.3, 13.8], [0.05, 1.23, 13.88], [0.8, 3.2, 14.21], [3.07, 3.27, 14.4], [3.88, 7.39, 15.08], [6.15, 7.59, 15.11], [0.69, 9.76, 15.43], [3.14, 9.7, 15.5], [0.06, 3.99, 16.42], [3.76, 3.93, 16.49], [3.07, 6.1, 16.81], [0.8, 6.3, 16.85], [6.15, 0.57, 17.52], [3.88, 0.64, 17.71], [3.12, 2.61, 18.05], [0.99, 2.54, 18.13], [4.06, 7.01, 18.66], [0.05, 6.94, 18.74], [0.8, 8.92, 19.08], [3.07, 8.98, 19.27], [3.88, 3.26, 19.94], [6.15, 3.46, 19.98], [0.68, 5.61, 20.28], [3.1, 5.53, 20.27], [0.09, 9.75, 21.28], [3.77, 9.7, 21.36], [3.08, 2.07, 21.83], [0.78, 2.23, 21.7], [0.06, 6.17, 22.39], [3.93, 6.26, 22.44], [3.19, 8.23, 22.81], [1.06, 8.18, 22.94], [4.04, 2.78, 23.83], [0.05, 2.97, 23.59], [0.73, 4.87, 24.14], [2.85, 4.64, 23.55], [4.07, 8.68, 24.71], [6.11, 9.46, 24.36], [0.74, 1.55, 24.99], [2.99, 0.89, 25.18], [4.72, 2.24, 44.55], [3.18, 3.88, 44.55], [1.64, 2.24, 44.55], [0.11, 3.88, 44.55], [3.12, 3.88, 42.41], [1.58, 2.24, 42.41], [0.04, 3.88, 42.41], [4.66, 2.24, 42.41], [1.52, 2.24, 40.27], [6.13, 3.88, 40.27], [4.6, 2.24, 40.27], [3.06, 3.88, 40.27], [6.07, 3.88, 38.12], [4.53, 2.24, 38.12], [2.99, 3.88, 38.12], [1.46, 2.24, 38.12], [4.47, 2.24, 35.98], [2.93, 3.88, 35.98], [1.39, 2.24, 35.98], [6.01, 3.88, 35.98], [2.87, 3.88, 33.84], [1.33, 2.24, 33.84], [5.95, 3.88, 33.84], [4.41, 2.24, 33.84], [1.27, 2.24, 31.69], [5.88, 3.88, 31.69], [4.34, 2.24, 31.69], [2.81, 3.88, 31.69], [5.82, 3.88, 29.55], [4.28, 2.24, 29.55], [2.74, 3.88, 29.55], [1.2, 2.24, 29.55], [4.22, 2.24, 27.4], [2.68, 3.88, 27.4], [1.14, 2.24, 27.4], [5.76, 3.88, 27.4], [4.72, 5.53, 44.55], [3.18, 7.17, 44.55], [1.64, 5.53, 44.55], [0.11, 7.17, 44.55], [3.12, 7.17, 42.41], [1.58, 5.53, 42.41], [0.04, 7.17, 42.41], [4.66, 5.53, 42.41], [1.52, 5.53, 40.27], [6.13, 7.17, 40.27], [4.6, 5.53, 40.27], [3.06, 7.17, 40.27], [6.07, 7.17, 38.12], [4.53, 5.53, 38.12], [2.99, 7.17, 38.12], [1.46, 5.53, 38.12], [4.47, 5.53, 35.98], [2.93, 7.17, 35.98], [1.39, 5.53, 35.98], [6.01, 7.17, 35.98], [2.87, 7.17, 33.84], [1.33, 5.53, 33.84], [5.95, 7.17, 33.84], [4.41, 5.53, 33.84], [1.27, 5.53, 31.69], [5.88, 7.17, 31.69], [4.34, 5.53, 31.69], [2.81, 7.17, 31.69], [5.82, 7.17, 29.55], [4.28, 5.53, 29.55], [2.74, 7.17, 29.55], [1.2, 5.53, 29.55], [4.22, 5.53, 27.4], [2.68, 7.17, 27.4], [1.14, 5.53, 27.4], [5.76, 7.17, 27.4], [4.72, 8.81, 44.55], [3.18, 0.6, 44.55], [1.64, 8.81, 44.55], [0.11, 0.6, 44.55], [3.12, 0.6, 42.41], [1.58, 8.81, 42.41], [0.04, 0.6, 42.41], [4.66, 8.81, 42.41], [1.52, 8.81, 40.27], [6.13, 0.6, 40.27], [4.6, 8.81, 40.27], [3.06, 0.6, 40.27], [6.07, 0.6, 38.12], [4.53, 8.81, 38.12], [2.99, 0.6, 38.12], [1.46, 8.81, 38.12], [4.47, 8.81, 35.98], [2.93, 0.6, 35.98], [1.39, 8.81, 35.98], [6.01, 0.6, 35.98], [2.87, 0.6, 33.84], [1.33, 8.81, 33.84], [5.95, 0.6, 33.84], [4.41, 8.81, 33.84], [1.27, 8.81, 31.69], [5.88, 0.6, 31.69], [4.34, 8.81, 31.69], [2.81, 0.6, 31.69], [5.82, 0.6, 29.55], [4.28, 8.81, 29.55], [2.74, 0.6, 29.55], [1.2, 8.81, 29.55], [4.22, 8.81, 27.4], [2.68, 0.6, 27.4], [1.14, 8.81, 27.4], [5.76, 0.6, 27.4]], "relaxed_positions_A": [[5.86, 2.69, 7.41], [3.65, 2.24, 6.65], [2.94, 4.13, 7.59], [0.83, 4.79, 7.17], [5.84, 8.84, 8.45], [3.76, 8.83, 7.77], [3.1, 0.91, 8.23], [0.94, 0.84, 8.3], [4.08, 5.45, 8.97], [0.08, 5.38, 9.06], [0.88, 7.3, 9.48], [3.18, 7.52, 9.52], [3.84, 1.63, 10.15], [6.13, 1.81, 10.16], [0.67, 3.97, 10.59], [3.13, 3.94, 10.65], [0.04, 8.14, 11.61], [3.76, 8.08, 11.64], [3.07, 0.38, 11.95], [0.8, 0.58, 11.98], [6.15, 4.71, 12.66], [3.88, 4.77, 12.85], [3.12, 6.75, 13.18], [0.99, 6.68, 13.26], [4.06, 1.3, 13.8], [0.05, 1.23, 13.88], [0.8, 3.2, 14.21], [3.07, 3.27, 14.4], [3.88, 7.39, 15.08], [6.15, 7.59, 15.11], [0.69, 9.76, 15.43], [3.14, 9.7, 15.5], [0.06, 3.99, 16.42], [3.76, 3.93, 16.49], [3.07, 6.1, 16.81], [0.8, 6.3, 16.85], [6.15, 0.57, 17.52], [3.88, 0.64, 17.71], [3.12, 2.61, 18.05], [0.99, 2.54, 18.13], [4.06, 7.01, 18.66], [0.05, 6.94, 18.74], [0.8, 8.92, 19.08], [3.07, 8.98, 19.27], [3.88, 3.26, 19.94], [6.15, 3.46, 19.98], [0.68, 5.62, 20.29], [3.11, 5.54, 20.3], [0.08, 9.74, 21.29], [3.76, 9.68, 21.35], [3.06, 2.04, 21.76], [0.78, 2.23, 21.71], [0.05, 6.2, 22.42], [3.92, 6.3, 22.47], [3.17, 8.26, 22.84], [1.03, 8.2, 22.96], [4.03, 2.83, 23.7], [0.04, 2.94, 23.6], [0.72, 4.86, 24.15], [2.85, 4.7, 23.59], [3.97, 8.76, 24.75], [6.08, 9.38, 24.47], [0.72, 1.52, 25.01], [3.1, 1.1, 25.23], [4.73, 2.23, 44.56], [3.19, 3.88, 44.56], [1.65, 2.23, 44.56], [0.11, 3.88, 44.56], [3.13, 3.88, 42.42], [1.59, 2.23, 42.42], [0.05, 3.88, 42.42], [4.67, 2.23, 42.42], [1.53, 2.23, 40.27], [6.14, 3.88, 40.27], [4.6, 2.23, 40.27], [3.06, 3.88, 40.27], [6.08, 3.88, 38.13], [4.54, 2.23, 38.13], [3.0, 3.88, 38.13], [1.46, 2.23, 38.13], [4.48, 2.23, 35.99], [2.94, 3.88, 35.99], [1.4, 2.23, 35.99], [6.02, 3.88, 35.99], [2.88, 3.88, 33.84], [1.34, 2.23, 33.84], [5.95, 3.88, 33.84], [4.42, 2.23, 33.84], [1.28, 2.22, 31.68], [5.89, 3.86, 31.7], [4.34, 2.23, 31.69], [2.8, 3.87, 31.7], [5.81, 3.91, 29.6], [4.28, 2.27, 29.57], [2.7, 3.93, 29.55], [1.25, 2.14, 29.51], [4.15, 2.63, 27.49], [2.76, 4.2, 27.43], [0.92, 2.02, 27.42], [5.82, 3.71, 27.5], [4.73, 5.52, 44.56], [3.19, 7.16, 44.56], [1.65, 5.52, 44.56], [0.11, 7.16, 44.56], [3.13, 7.16, 42.42], [1.59, 5.52, 42.42], [0.05, 7.16, 42.42], [4.67, 5.52, 42.42], [1.53, 5.52, 40.27], [6.14, 7.16, 40.27], [4.6, 5.52, 40.27], [3.06, 7.16, 40.27], [6.08, 7.16, 38.13], [4.54, 5.52, 38.13], [3.0, 7.16, 38.13], [1.46, 5.52, 38.13], [4.48, 5.52, 35.99], [2.94, 7.16, 35.99], [1.4, 5.52, 35.99], [6.02, 7.16, 35.99], [2.88, 7.16, 33.84], [1.34, 5.52, 33.84], [5.95, 7.16, 33.84], [4.42, 5.52, 33.84], [1.27, 5.52, 31.71], [5.88, 7.17, 31.7], [4.34, 5.52, 31.71], [2.82, 7.16, 31.72], [5.83, 7.11, 29.57], [4.28, 5.56, 29.59], [2.72, 7.16, 29.58], [1.2, 5.49, 29.58], [4.09, 5.75, 27.4], [2.73, 7.39, 27.46], [1.01, 5.3, 27.3], [5.8, 6.9, 27.44], [4.73, 8.8, 44.56], [3.19, 0.59, 44.56], [1.65, 8.8, 44.56], [0.11, 0.59, 44.56], [3.13, 0.59, 42.42], [1.59, 8.8, 42.42], [0.05, 0.59, 42.42], [4.67, 8.8, 42.42], [1.53, 8.8, 40.27], [6.14, 0.59, 40.27], [4.6, 8.8, 40.27], [3.06, 0.59, 40.27], [6.08, 0.59, 38.13], [4.54, 8.8, 38.13], [3.0, 0.59, 38.13], [1.46, 8.8, 38.13], [4.48, 8.8, 35.99], [2.94, 0.59, 35.99], [1.4, 8.8, 35.99], [6.02, 0.59, 35.99], [2.88, 0.59, 33.84], [1.34, 8.8, 33.84], [5.95, 0.59, 33.84], [4.42, 8.8, 33.84], [1.28, 8.81, 31.7], [5.89, 0.59, 31.69], [4.34, 8.81, 31.7], [2.82, 0.6, 31.69], [5.83, 0.54, 29.56], [4.26, 8.86, 29.55], [2.78, 0.61, 29.49], [1.25, 8.75, 29.59], [4.22, 8.88, 27.41], [2.98, 1.03, 27.19], [1.06, 8.48, 27.41], [5.96, 0.16, 27.5]], "largest_force_eV_per_A": 0.076}, "run_times": ["structure search with the learned potential PET-MAD and D3 (172 atoms): 281 s on 16 vCPUs (AMD EPYC).", "r²SCAN+rVV10 potentials and edges of a bulk crystal in our DFT code, 2 runs (4 to 16 atoms): 5 to 19 s each on 16 vCPUs (AMD EPYC, Intel Xeon).", "HSE06 band edges of a bulk crystal in our DFT code, 2 runs (4 to 16 atoms): 9 to 22 s each on 16 vCPUs (AMD EPYC, Intel Xeon).", "r²SCAN+rVV10 relaxation of a slab in our DFT code, 4 runs (64 to 172 atoms): 75 to 3,875 s each on 16 vCPUs (AMD EPYC).", "r²SCAN+rVV10 single point of a slab in our DFT code, 3 runs (64 to 172 atoms): 67 to 639 s each on 16 vCPUs (AMD EPYC, Intel Xeon)."]}